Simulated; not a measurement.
{"formula": "In2S", "space_group": "P31m", "property": "phonon spectrum", "method": {"name": "harmonic phonons by finite displacements in r²SCAN+rVV10", "program": "The DFT code for the forces and phonopy 4.13 for the interpolation, with our own scripts for the force constants and sums", "known_error": "In our tests on crystals that r²SCAN makes metals without moments, the entropy at 298 K was typically 2% from the measured one and at worst 13% too low (13 crystals), the highest optical frequency at Γ, without any longitudinal shift, typically 4% and at worst 14% (14), and the zone's boundary wasn't tested."}, "notes": ["The force constants are from frozen waves at 4 distinct wavevectors, on a superlattice that is at least 11 Å across. The softest waves were calculated again with more k-points.", "The electrons are smeared by 0.15 eV, which weakens any anomaly that comes from the Fermi surface.", "The sums over the modes are given whether or not the crystal survives to each temperature, and leave out anharmonicity, thermal expansion and the electrons' part.", "The k-points can move a metal's low modes far: in our tests a denser mesh raised one by half in one metal, and made a large imaginary one real in another.", "An instability that the Fermi surface causes between the calculated wavevectors could be missed, as could a weak one to a uniform strain.", "The Debye temperature is that of a Debye spectrum with the same mean frequency, and can lie far from the usual one, which rests on the sound waves.", "The dispersion's lines are in the reciprocal axes of the conventional cell, and run from Γ up to the wave that doubles the primitive cell. A point with * is interpolated, which is least sure for the lowest branches, and can make a real mode imaginary."], "caution": "Some of these results are doubtful; see the notes after them.", "structure": {"cell": {"a": 6.62, "c": 5.867}, "sites": [["In", "3c", 0.2916, 0, 0], ["In", "3c", 0.6303, 0, 0.4122], ["S", "1a", 0, 0, 0.5993], ["S", "2b", "1/3", "2/3", 0.7488]], "relaxed_in": "r²SCAN+rVV10", "starting_structure": "a guess, made by putting other elements into another crystal's structure, and relaxing or resizing it with learned potentials"}, "values": {"has_imaginary_modes": false, "highest_frequency_cm-1": 209, "optical_frequencies_at_gamma_cm-1": [28, 43, 43, 48, 48, 51, 68, 68, 71, 71, 88, 88, 95, 98, 123, 132, 132, 133, 136, 164, 169, 169, 193, 193], "frequencies_at_zone_boundary_cm-1": {"M": [19, 28, 39, 43, 51, 52, 54, 61, 62, 67, 69, 76, 80, 82, 87, 103, 106, 113, 130, 141, 156, 159, 162, 166, 186, 201, 207], "L": [21, 34, 39, 39, 45, 47, 50, 55, 58, 63, 69, 75, 81, 90, 92, 106, 110, 114, 121, 148, 149, 151, 167, 183, 191, 192, 209], "A": [33, 33, 43, 43, 55, 55, 57, 57, 60, 66, 84, 87, 87, 89, 91, 91, 97, 107, 144, 144, 165, 169, 197, 199, 199, 208, 208]}, "dispersion_cm-1": {"(ζ, 0, 0)": {"ζ = 0": [0, 0, 0, 28, 43, 43, 48, 48, 51, 68, 68, 71, 71, 88, 88, 95, 98, 123, 132, 132, 133, 136, 164, 169, 169, 193, 193], "ζ = 1/4*": [15, 27, 30, 38, 42, 46, 50, 56, 58, 67, 69, 76, 77, 79, 87, 101, 108, 117, 133, 138, 141, 153, 164, 166, 169, 199, 201], "ζ = 1/2": [19, 28, 39, 43, 51, 52, 54, 61, 62, 67, 69, 76, 80, 82, 87, 103, 106, 113, 130, 141, 156, 159, 162, 166, 186, 201, 207]}, "(ζ, ζ, 0)": {"ζ = 0": [0, 0, 0, 28, 43, 43, 48, 48, 51, 68, 68, 71, 71, 88, 88, 95, 98, 123, 132, 132, 133, 136, 164, 169, 169, 193, 193], "ζ = 1/3*": [35, 35, 43, 47, 47, 50, 53, 53, 63, 72, 75, 75, 84, 84, 90, 102, 102, 107, 146, 146, 148, 160, 160, 164, 191, 204, 204], "ζ = 1/2": [19, 28, 39, 43, 51, 52, 54, 61, 62, 67, 69, 76, 80, 82, 87, 103, 106, 113, 130, 141, 156, 159, 162, 166, 186, 201, 207]}, "(0, 0, ζ)": {"ζ = 0": [0, 0, 0, 28, 43, 43, 48, 48, 51, 68, 68, 71, 71, 88, 88, 95, 98, 123, 132, 132, 133, 136, 164, 169, 169, 193, 193], "ζ = 1/4*": [24, 24, 32, 44, 44, 51, 51, 51, 63, 63, 66, 82, 82, 89, 89, 94, 103, 117, 138, 138, 150, 153, 180, 184, 184, 200, 200], "ζ = 1/2": [33, 33, 43, 43, 55, 55, 57, 57, 60, 66, 84, 87, 87, 89, 91, 91, 97, 107, 144, 144, 165, 169, 197, 199, 199, 208, 208]}}, "density_of_states": {"bin_width_cm-1": 20, "percent_of_modes": [1, 10, 20, 16, 9, 11, 3, 11, 7, 6, 6]}, "mean_frequency_cm-1": 100, "mean_frequency_by_element_cm-1": {"In": 72, "S": 157}, "debye_temperature_of_the_mean_frequency_K": 192, "widest_gap_cm-1": 0, "zero_point_energy_meV_per_atom": 18.6, "vibrational_free_energy_meV_per_atom": {"50 K": 17, "100 K": 8, "200 K": -24, "298 K": -68, "600 K": -246, "1000 K": -543}, "vibrational_entropy_J_per_K_mol_atoms": {"50 K": 10.3, "100 K": 22.4, "200 K": 37.9, "298 K": 47.5, "600 K": 64.7, "1000 K": 77.4}, "isochoric_heat_capacity_J_per_K_mol_atoms": {"50 K": 13.9, "100 K": 20.5, "200 K": 23.6, "298 K": 24.3, "600 K": 24.8, "1000 K": 24.9}, "isochoric_specific_heat_at_298_K_J_per_g_K": 0.279, "mean_on_site_force_constant_N_per_m": {"In": 43, "S": 50}, "rms_displacement_along_one_axis_at_298_K_Å": {"In": 0.155, "S": 0.141}, "rms_displacement_along_one_axis_at_0_K_Å": {"In": 0.051, "S": 0.063}, "rms_displacement_by_axis_at_298_K_Å": {"In": {"c": 0.159, "perpendicular to c": 0.153}, "S": {"c": 0.17, "perpendicular to c": 0.124}}}, "ground_state": {"method": "r²SCAN+rVV10", "program": "dft", "energy_above_hull_meV_per_atom": 79, "magnetic_order": "none"}, "notes_on_the_results": {"notes": ["The zone's boundary is listed only where a wave doubles the cell. The softest mode there has 79% of its kinetic energy on In and 21% on S. S moves furthest.", "The spectrum has no gap wider than 6 cm⁻¹.", "It's calculated as a metal, without LO–TO splitting, so if the real crystal has a gap, the top of each band of modes may be too low.", "The remaining notes are on the crystal's structure and ground state.", "The crystal's relaxation began in space group P3 with 9 atoms in the primitive cell, and ended within 0.03 Å of the higher symmetry of space group P31m."]}, "run_times": {"this_property": ["r²SCAN+rVV10 single point, 80 runs: from 15 s (9 atoms, 288 k-points) to 1.8 min (18 atoms, 384 k-points) on 16 vCPUs (AMD EPYC), summing to 71 min.", "phonopy, phonon spectrum and thermal properties from given force constants (9 atoms): 1 s on 4 vCPUs (Intel Xeon).", "phonopy, phonon density of states from given force constants (9 atoms): 1 s on 4 vCPUs (Intel Xeon).", "phonopy, phonon dispersion from given force constants (9 atoms): 1 s on 4 vCPUs (Intel Xeon).", "Together these used 19 vCPU-hours."]}}